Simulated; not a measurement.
{"material": "R-3m GaGeTe(0001) on Pnma La₂TiO₅(001)", "family": "junctions of semiconductors and insulators", "design": {"substrate": "La2TiO5", "film": "GaGeTe", "fit": 1}, "method": "One abrupt interface between two stoichiometric slabs in vacuum, at 0 K, with the film strained to the substrate. Indices are on the axes of each space group's standard setting. Each crystal was relaxed beforehand in r²SCAN+rVV10 in VASP. The learned potential PET-MAD ranked its faces and endings, and with D3 chose the arrangement, and but for magnetic metals and some other magnets set the film's thinning and inner displacements and each slab's far face, which DFT holds as they are. r²SCAN+rVV10 in our DFT code (PAW, 480 eV, dipole correction) relaxed up to 6 Å on each side of the interface, and the same atoms of each slab alone, for up to three pairs of endings. The values are those of the pair with the highest work of separation less the cost of its two cuts, which is the potential's less what the bare slabs gain in DFT. Band edges are those of the unstrained bulk crystals in HSE06, plus any spin–orbit shift from r²SCAN in VASP, lined up by the atoms' potentials in each slab's middle, and followed to the interface along any field there.", "check_against_measurements": {"summary": "The valence offsets were compared with published measurements on 103 pairs, whatever face was measured, and the conduction offsets on 40, many of them derived from measured gaps. They were 0.91 and 0.93 eV off (root mean square). Half of the valence offsets were within 0.38 eV, but 19 missed by over 1 eV, and the worst by 3.9 eV. Sorted afterwards, those with a face that is said to be made neutral by a partly filled plane, or with a warning of a field, did no better than predicting no change, and those with a gap of over 6 eV were about 1.2 eV off. The work and the dipole are unchecked. About a fifth of the library was added after this comparison: most of its magnets, ordered alloys and semimetals, every crystal of over 24 atoms, and those with Pr, Nd or a noble gas.", "properties": {"valence offset": {"bar": "missed, with a mean error in a change of 0.92 eV, against a bar of 0.35 and 1.76 for predicting no change", "least_change_taken_as_resolved": "0.95 eV"}, "conduction offset": {"bar": "missed, with a mean error in a change of 0.70 eV, against a bar of 0.35 and 1.42 for predicting no change", "least_change_taken_as_resolved": "0.95 eV"}}}, "known_limit": "Our DFT code often warns that a k-mesh, which is shifted off Γ, lacks the crystal's symmetry. For 107 bulk crystals with that warning, the HSE06 gaps were within 0.1 eV of VASP's. Its effect on the slabs is untested.", "warnings": ["Spin–orbit coupling may close or invert GaGeTe's gap, which these edges don't allow for, so they may be out by a few tenths of an eV.", "Only those faces of La₂TiO₅ that have small cells were tried, so it may have one of lower energy.", "Nothing tests how far the two crystals would react in time, or whether this interface could be grown. Other faces, endings or oxygen contents can give very different values."], "substrate": {"formula": "La2TiO5", "space_group": "Pnma", "lattice_lengths_A": [10.996, 3.919, 11.378], "face": "(001)", "cells_in_the_ending": 1, "outer_planes_before_relaxing": "O, La at 0.3 Å, TiO₂ at 1.0 Å, O at 1.5 Å", "on_the_relaxed_bare_face": "each element's outermost atom lies at a depth of 0.0 Å for O, 0.2 Å for La and 0.9 Å for Ti", "hse06_gap_eV": 5.09, "r2scan_rvv10_gap_without_spin_orbit_coupling_eV": 3.82, "spin_orbit_coupling_included": true, "bare_ionisation_energy_eV": 6.11, "bare_electron_affinity_eV": 1.02}, "film": {"formula": "GaGeTe", "space_group": "R-3m", "lattice_lengths_A": [4.054, 4.054, 35.182], "face": "(0001)", "cells_in_the_ending": 1, "outer_planes_before_relaxing": "Te, Ga at 1.3 Å", "on_the_relaxed_bare_face": "each element's outermost atom lies at a depth of 0.0 Å for Te, 1.2 Å for Ga and 3.7 Å for Ge", "note": "The lattice lengths are the unstrained crystal's, and the bare levels the strained film's.", "hse06_gap_eV": 0.8, "r2scan_rvv10_gap_without_spin_orbit_coupling_eV": 0.51, "spin_orbit_coupling_included": true, "bare_ionisation_energy_eV": 4.64, "bare_electron_affinity_eV": 3.84}, "fit": "6 cells of GaGeTe(0001) on 2 of La₂TiO₅(001), with [1-210] along [010], in 86.2 Å² and 200 atoms; the film is strained by +4.4% and −3.3% in the plane and −0.2% along its normal", "values": {"valence_offset_eV": 1.77, "conduction_offset_eV": -2.52, "work_of_separation_J_per_m2": 0.3, "shortest_distance_across_A": 3.35, "interface_dipole_eV": 0.3, "alignment": "straddling (type I), with the lower conduction edge in GaGeTe and the higher valence edge in GaGeTe"}, "standard_errors": {}, "definitions": {"valence_offset_eV": "The film's valence edge less the substrate's.", "conduction_offset_eV": "The film's conduction edge less the substrate's.", "work_of_separation_J_per_m2": "The energy to part the interface into two relaxed slabs, with the film still strained.", "shortest_distance_across_A": "The shortest distance between an atom of the substrate and one of the film.", "interface_dipole_eV": "How far joining raises the film's levels against the substrate's, from where a common vacuum level puts them."}, "search": ["the learned potential PET-MAD, with D3's dispersion, relaxed 48 placings of 3 pairs of endings, and has a work of separation of 0.38 J/m² for this one", "La₂TiO₅ ends, before relaxing and in one cell of its face, in O, La at 0.3 Å, TiO₂ at 1.0 Å, O at 1.5 Å", "GaGeTe ends, before relaxing and in one cell of its face, in Te, Ga at 1.3 Å"], "other_endings": ["in the same DFT with La₂TiO₅ ending in La, O at 0.3 Å, TiO₂ at 2.0 Å, O at 2.6 Å, which ranks 0.14 J/m² behind: valence offset +0.37 eV, conduction offset −3.92 eV, dipole +0.57 eV and work of separation 0.20 J/m², with a bare ionisation energy of 4.45 eV for La₂TiO₅ and Te–O nearest across (its joined cell's furthest atom, of O, moved 0.36 Å)", "in the same DFT with La₂TiO₅ ending in O, La at 0.5 Å, O at 0.8 Å, TiO at 2.6 Å (the cut goes through a plane of TiO₂, and leaves it partly filled, with O), which ranks 0.17 J/m² behind: valence offset +0.81 eV, conduction offset −3.49 eV, dipole −0.21 eV and work of separation 0.23 J/m², with a bare ionisation energy of 5.66 eV for La₂TiO₅ and Te–O nearest across (its joined cell's furthest atom, of O, moved 2.01 Å; less sure, for a rearranged joined cell and an unsettled relaxation)"], "bonding": "shortest distance across 3.35 Å (Te–O, the film's atom first); contacts within 1.17 times their covalent radii and 0.7 Å of both atoms' shortest: Te–La 3.5 per nm² at 3.39–3.71 Å", "structure": {"cell_A": [[3.919, 0.0, 0.0], [0.0, 21.992, 0.0], [0.0, 0.0, 57.6]], "symbols": "O La O O Ti O La O O La O Ti O O La O O La O O Ti O La O O La O Ti O O La O O La O O Ti O La O O La O Ti O O La O O La O O Ti O La O O La O Ti O O La O O La O O Ti O La O O La O Ti O O La O O La O O Ti O La O O La O Ti O O La O O La O O Ti O La O O La O Ti O O La O O La O O Ti O La O O La O Ti O O La O Te Ga Ge Ge Ga Te Te Ga Ge Ge Ga Te Te Ga Ge Ge Ga Te Te Ga Ge Ge Ga Te Te Ga Ge Ge Ga Te Te Ga Ge Ge Ga Te Te Ga Ge Ge Ga Te Te Ga Ge Ge Ga Te Te Ga Ge Ge Ga Te Te Ga Ge Ge Ga Te Te Ga Ge Ge Ga Te Te Ga Ge Ge Ga Te", "substrate_atoms": 128, "positions_from_the_learned_potential_A": [[2.94, 2.51, 6.63], [0.98, 3.83, 6.85], [2.94, 5.24, 7.49], [2.95, 8.78, 7.2], [0.97, 8.96, 7.62], [0.98, 10.55, 8.33], [2.94, 1.13, 8.53], [0.98, 2.5, 8.76], [0.98, 7.91, 9.06], [2.94, 6.41, 9.36], [0.98, 5.17, 10.15], [0.99, 3.42, 10.43], [2.94, 2.94, 10.45], [2.94, 10.93, 10.7], [0.98, 9.54, 11.12], [2.94, 8.01, 11.43], [0.98, 3.0, 12.22], [2.94, 1.49, 12.52], [0.98, 0.09, 12.99], [0.98, 8.11, 13.24], [2.94, 7.63, 13.28], [2.94, 5.91, 13.76], [0.98, 4.45, 14.27], [2.94, 3.09, 14.43], [2.94, 8.59, 14.91], [0.98, 9.94, 15.08], [2.94, 0.41, 15.58], [2.94, 2.13, 16.06], [0.98, 2.61, 16.1], [0.98, 5.59, 16.35], [2.94, 6.99, 16.82], [0.98, 8.5, 17.13], [2.94, 2.49, 17.91], [0.98, 4.0, 18.21], [2.94, 5.41, 18.68], [2.94, 8.38, 18.93], [0.98, 8.87, 18.97], [0.98, 10.59, 19.45], [2.94, 1.05, 19.96], [0.98, 2.41, 20.12], [0.98, 7.91, 20.6], [2.94, 6.55, 20.76], [0.98, 5.09, 21.27], [0.98, 3.37, 21.75], [2.94, 2.88, 21.79], [2.94, 10.9, 22.04], [0.98, 9.5, 22.51], [2.94, 7.99, 22.82], [0.98, 3.0, 23.59], [2.94, 1.44, 23.92], [0.98, 0.08, 24.3], [0.97, 8.06, 24.58], [3.01, 7.65, 24.64], [2.96, 5.94, 25.2], [1.0, 4.54, 25.68], [2.96, 3.06, 25.99], [2.94, 8.68, 26.19], [0.98, 9.95, 26.58], [2.95, 0.4, 26.61], [2.89, 1.95, 27.4], [1.05, 2.07, 27.8], [0.99, 5.58, 27.59], [2.94, 7.03, 27.99], [0.98, 8.37, 28.25], [2.94, 13.51, 6.63], [0.98, 14.83, 6.85], [2.94, 16.23, 7.49], [2.95, 19.78, 7.2], [0.97, 19.95, 7.62], [0.98, 21.55, 8.33], [2.94, 12.13, 8.53], [0.98, 13.5, 8.76], [0.98, 18.91, 9.06], [2.94, 17.41, 9.36], [0.98, 16.17, 10.15], [0.99, 14.42, 10.43], [2.94, 13.94, 10.45], [2.94, 21.92, 10.7], [0.98, 20.53, 11.12], [2.94, 19.0, 11.43], [0.98, 14.0, 12.22], [2.94, 12.49, 12.52], [0.98, 11.09, 12.99], [0.98, 19.11, 13.24], [2.94, 18.62, 13.28], [2.94, 16.9, 13.76], [0.98, 15.44, 14.27], [2.94, 14.09, 14.43], [2.94, 19.58, 14.91], [0.98, 20.94, 15.08], [2.94, 11.4, 15.58], [2.94, 13.12, 16.06], [0.98, 13.61, 16.1], [0.98, 16.59, 16.35], [2.94, 17.99, 16.82], [0.98, 19.5, 17.13], [2.94, 13.49, 17.91], [0.98, 15.0, 18.21], [2.94, 16.4, 18.68], [2.94, 19.38, 18.93], [0.98, 19.86, 18.97], [0.98, 21.58, 19.45], [2.94, 12.05, 19.96], [0.98, 13.4, 20.12], [0.98, 18.9, 20.6], [2.94, 17.55, 20.76], [0.98, 16.09, 21.27], [0.98, 14.37, 21.75], [2.94, 13.88, 21.79], [2.94, 21.9, 22.04], [0.98, 20.5, 22.51], [2.94, 18.99, 22.82], [0.98, 13.98, 23.59], [2.94, 12.48, 23.93], [0.98, 11.09, 24.37], [0.97, 19.03, 24.58], [2.97, 18.54, 24.6], [2.95, 16.79, 24.87], [0.98, 15.57, 25.73], [2.93, 14.07, 26.0], [2.94, 19.48, 26.25], [0.98, 20.84, 26.47], [2.95, 11.49, 26.98], [3.01, 13.14, 27.53], [0.93, 13.39, 27.87], [0.99, 16.84, 27.52], [2.92, 18.2, 28.24], [0.97, 19.58, 28.38], [0.85, 5.64, 50.97], [2.81, 4.36, 49.73], [2.81, 4.31, 47.3], [0.85, 3.04, 46.5], [0.85, 3.04, 44.08], [2.81, 1.77, 42.83], [0.85, 3.14, 39.26], [2.81, 1.86, 38.01], [2.81, 1.86, 35.58], [2.81, 4.25, 34.82], [2.81, 4.13, 32.4], [0.84, 2.95, 31.08], [2.81, 1.97, 50.97], [0.85, 0.7, 49.73], [0.85, 0.64, 47.3], [2.81, 21.37, 46.5], [2.81, 21.37, 44.08], [0.85, 20.1, 42.83], [2.81, 21.46, 39.26], [0.85, 20.19, 38.01], [0.85, 20.19, 35.58], [0.85, 0.6, 34.77], [0.85, 0.54, 32.33], [2.82, 21.3, 31.03], [0.85, 20.3, 50.97], [2.81, 19.03, 49.73], [2.81, 18.97, 47.3], [0.85, 17.7, 46.5], [0.85, 17.7, 44.08], [2.81, 16.43, 42.83], [0.85, 17.8, 39.26], [2.81, 16.52, 38.01], [2.81, 16.52, 35.58], [2.81, 18.93, 34.8], [2.83, 18.98, 32.38], [0.88, 17.57, 31.21], [2.81, 16.64, 50.97], [0.85, 15.36, 49.73], [0.85, 15.31, 47.3], [2.81, 14.04, 46.5], [2.81, 14.04, 44.08], [0.85, 12.76, 42.83], [2.81, 14.13, 39.26], [0.85, 12.86, 38.01], [0.85, 12.86, 35.58], [0.85, 15.24, 34.78], [0.86, 15.14, 32.35], [2.82, 13.9, 31.05], [0.85, 12.97, 50.97], [2.81, 11.7, 49.73], [2.81, 11.64, 47.3], [0.85, 10.37, 46.5], [0.85, 10.37, 44.08], [2.81, 9.1, 42.83], [0.85, 10.47, 39.26], [2.81, 9.19, 38.01], [2.81, 9.19, 35.58], [2.81, 11.59, 34.77], [2.82, 11.51, 32.34], [0.86, 10.29, 31.04], [2.81, 9.3, 50.97], [0.85, 8.03, 49.73], [0.85, 7.98, 47.3], [2.81, 6.71, 46.5], [2.81, 6.71, 44.08], [0.85, 5.43, 42.83], [2.81, 6.8, 39.26], [0.85, 5.53, 38.01], [0.85, 5.53, 35.58], [0.85, 7.94, 34.81], [0.85, 7.97, 32.4], [2.81, 6.59, 31.29]], "relaxed_positions_A": [[2.94, 2.51, 6.63], [0.98, 3.83, 6.85], [2.94, 5.24, 7.49], [2.95, 8.78, 7.2], [0.97, 8.96, 7.62], [0.98, 10.55, 8.33], [2.94, 1.13, 8.53], [0.98, 2.5, 8.76], [0.98, 7.91, 9.06], [2.94, 6.41, 9.36], [0.98, 5.17, 10.15], [0.99, 3.42, 10.43], [2.94, 2.94, 10.45], [2.94, 10.93, 10.7], [0.98, 9.54, 11.12], [2.94, 8.01, 11.43], [0.98, 3.0, 12.22], [2.94, 1.49, 12.52], [0.98, 0.09, 12.99], [0.98, 8.11, 13.24], [2.94, 7.63, 13.28], [2.94, 5.91, 13.76], [0.98, 4.45, 14.27], [2.94, 3.09, 14.43], [2.94, 8.59, 14.91], [0.98, 9.94, 15.08], [2.94, 0.41, 15.58], [2.94, 2.13, 16.06], [0.98, 2.61, 16.1], [0.98, 5.59, 16.35], [2.94, 6.99, 16.82], [0.98, 8.5, 17.13], [2.94, 2.49, 17.91], [0.98, 4.0, 18.21], [2.94, 5.41, 18.68], [2.94, 8.38, 18.93], [0.98, 8.87, 18.97], [0.98, 10.59, 19.45], [2.94, 1.05, 19.96], [0.98, 2.41, 20.12], [0.98, 7.91, 20.6], [2.94, 6.55, 20.76], [0.98, 5.09, 21.27], [0.98, 3.37, 21.75], [2.94, 2.88, 21.79], [2.94, 10.9, 22.04], [0.98, 9.5, 22.51], [2.94, 7.99, 22.82], [0.98, 3.01, 23.61], [2.94, 1.44, 23.92], [0.98, 0.07, 24.31], [0.97, 8.03, 24.59], [3.0, 7.63, 24.63], [2.96, 5.93, 25.21], [0.99, 4.53, 25.65], [2.95, 3.05, 26.01], [2.93, 8.67, 26.18], [0.97, 9.94, 26.56], [2.94, 0.41, 26.59], [2.98, 1.95, 27.41], [0.96, 2.04, 27.84], [0.99, 5.57, 27.59], [2.94, 7.01, 27.94], [0.98, 8.37, 28.29], [2.94, 13.51, 6.63], [0.98, 14.83, 6.85], [2.94, 16.23, 7.49], [2.95, 19.78, 7.2], [0.97, 19.95, 7.62], [0.98, 21.55, 8.33], [2.94, 12.13, 8.53], [0.98, 13.5, 8.76], [0.98, 18.91, 9.06], [2.94, 17.41, 9.36], [0.98, 16.17, 10.15], [0.99, 14.42, 10.43], [2.94, 13.94, 10.45], [2.94, 21.92, 10.7], [0.98, 20.53, 11.12], [2.94, 19.0, 11.43], [0.98, 14.0, 12.22], [2.94, 12.49, 12.52], [0.98, 11.09, 12.99], [0.98, 19.11, 13.24], [2.94, 18.62, 13.28], [2.94, 16.9, 13.76], [0.98, 15.44, 14.27], [2.94, 14.09, 14.43], [2.94, 19.58, 14.91], [0.98, 20.94, 15.08], [2.94, 11.4, 15.58], [2.94, 13.12, 16.06], [0.98, 13.61, 16.1], [0.98, 16.59, 16.35], [2.94, 17.99, 16.82], [0.98, 19.5, 17.13], [2.94, 13.49, 17.91], [0.98, 15.0, 18.21], [2.94, 16.4, 18.68], [2.94, 19.38, 18.93], [0.98, 19.86, 18.97], [0.98, 21.58, 19.45], [2.94, 12.05, 19.96], [0.98, 13.4, 20.12], [0.98, 18.9, 20.6], [2.94, 17.55, 20.76], [0.98, 16.09, 21.27], [0.98, 14.37, 21.75], [2.94, 13.88, 21.79], [2.94, 21.9, 22.04], [0.98, 20.5, 22.51], [2.94, 18.99, 22.82], [0.98, 14.0, 23.61], [2.94, 12.48, 23.92], [0.98, 11.08, 24.36], [0.98, 19.02, 24.6], [2.94, 18.55, 24.6], [2.94, 16.79, 24.91], [0.98, 15.55, 25.69], [2.94, 14.07, 26.01], [2.94, 19.49, 26.25], [0.98, 20.85, 26.46], [2.93, 11.48, 26.95], [2.89, 13.13, 27.53], [1.0, 13.36, 27.91], [0.98, 16.8, 27.54], [2.93, 18.15, 28.17], [0.98, 19.55, 28.41], [0.88, 5.66, 50.98], [2.84, 4.38, 49.74], [2.84, 4.33, 47.31], [0.88, 3.06, 46.51], [0.88, 3.06, 44.09], [2.84, 1.79, 42.84], [0.88, 3.15, 39.27], [2.84, 1.88, 38.02], [2.84, 1.88, 35.6], [2.84, 4.27, 34.84], [2.83, 4.14, 32.43], [0.87, 2.96, 31.12], [2.84, 1.99, 50.98], [0.88, 0.72, 49.74], [0.88, 0.66, 47.31], [2.84, 21.39, 46.51], [2.84, 21.38, 44.09], [0.88, 20.11, 42.84], [2.83, 21.48, 39.27], [0.88, 20.21, 38.02], [0.88, 20.21, 35.6], [0.88, 0.61, 34.78], [0.88, 0.53, 32.34], [2.84, 21.3, 31.03], [0.88, 20.32, 50.98], [2.84, 19.04, 49.74], [2.84, 18.99, 47.31], [0.88, 17.72, 46.51], [0.88, 17.72, 44.09], [2.84, 16.45, 42.84], [0.88, 17.81, 39.27], [2.84, 16.54, 38.02], [2.84, 16.54, 35.6], [2.84, 18.94, 34.81], [2.85, 18.96, 32.38], [0.89, 17.58, 31.22], [2.84, 16.65, 50.98], [0.88, 15.38, 49.74], [0.88, 15.32, 47.31], [2.84, 14.06, 46.51], [2.84, 14.05, 44.09], [0.88, 12.78, 42.84], [2.83, 14.15, 39.27], [0.88, 12.88, 38.02], [0.88, 12.88, 35.6], [0.88, 15.26, 34.81], [0.89, 15.15, 32.38], [2.85, 13.93, 31.08], [0.88, 12.99, 50.98], [2.84, 11.71, 49.74], [2.84, 11.66, 47.31], [0.88, 10.39, 46.51], [0.88, 10.39, 44.09], [2.84, 9.12, 42.84], [0.88, 10.48, 39.27], [2.84, 9.21, 38.02], [2.84, 9.21, 35.6], [2.84, 11.61, 34.79], [2.84, 11.51, 32.34], [0.88, 10.29, 31.04], [2.84, 9.32, 50.98], [0.88, 8.05, 49.74], [0.88, 7.99, 47.31], [2.84, 6.73, 46.51], [2.84, 6.72, 44.09], [0.88, 5.45, 42.84], [2.83, 6.82, 39.27], [0.88, 5.54, 38.02], [0.88, 5.54, 35.6], [0.88, 7.95, 34.82], [0.87, 7.97, 32.39], [2.83, 6.59, 31.31]], "largest_force_eV_per_A": 0.031}, "run_times": ["structure search with the learned potential PET-MAD and D3 (200 atoms): 516 s on 16 vCPUs (AMD EPYC).", "r²SCAN+rVV10 potentials and edges of a bulk crystal in our DFT code, 2 runs (6 to 32 atoms): 5 to 9 s each on 16 vCPUs (AMD EPYC).", "HSE06 band edges of a bulk crystal in our DFT code (32 atoms): 17 s on 60 vCPUs (AMD EPYC).", "HSE06 band edges of a bulk crystal in our DFT code (6 atoms): 15 s on 16 vCPUs (AMD EPYC).", "r²SCAN+rVV10 relaxation of a slab in our DFT code, 10 runs (72 to 200 atoms): 245 to 5,025 s each on 16 vCPUs (AMD EPYC, Intel Xeon).", "r²SCAN+rVV10 single point of a slab in our DFT code, 3 runs (200 atoms): 459 to 935 s each on 60 vCPUs (Intel Xeon).", "r²SCAN+rVV10 single point of a slab in our DFT code, 4 runs (72 to 128 atoms): 83 to 247 s each on 16 vCPUs (AMD EPYC, Intel Xeon)."]}